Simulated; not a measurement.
{"formula": "KLi2Au2As2", "space_group": "R-3m", "property": "Bader charges", "method": {"name": "r²SCAN, with Bader's analysis of the density", "program": "our DFT code", "known_error": "In our tests on over 100 crystals, our DFT code's and VASP's mean charges of an element differed by 0.01 e in the median, and by about 0.3 e at most, in perchlorates, where our DFT code's match a calculation with all the electrons."}, "notes": ["A Bader charge is not an oxidation state: in a salt it's usually smaller, and in an alloy it also counts how the atoms share the space.", "Our own script averages the atoms' charges, and gives any maximum of the density on a bond between two like atoms of a non-metal or metalloid to those atoms.", "Electrons between the atoms, as in an electride, count as an atom's unless the density has a maximum there.", "The values leave out spin–orbit coupling."], "structure": {"cell": {"a": 4.356, "c": 26.824}, "sites": [["K", "3a", 0, 0, 0], ["Li", "6c", 0, 0, 0.1414], ["Au", "6c", 0, 0, 0.436], ["As", "6c", 0, 0, 0.2433]], "relaxed_in": "r²SCAN", "starting_structure": "a guess, made by putting other elements into another crystal's structure, and relaxing or resizing it with learned potentials"}, "values": {"mean_charges_e": {"K": 0.8, "Li": 0.87, "Au": -0.64, "As": -0.63}, "mean_basin_volumes_Å3": {"K": 21.9, "Li": 3.6, "Au": 29.1, "As": 29.8}}, "ground_state": {"method": "r²SCAN", "program": "our DFT code", "energy_above_hull_meV_per_atom": 0, "magnetic_order": "none"}, "run_times": {"this_property": ["Our DFT code, r²SCAN single point with Bader charges (7 atoms, 722 k-points): 19 s on 4 vCPUs (Intel Xeon)."]}}